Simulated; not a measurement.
{"reaction": "Sc(Me-amd)Cp2 + Zn(C2H5)2 → Sc(C2H5)Cp2 + Zn(Me-amd)(C2H5)", "what": "Exchange of ligands in the gas: Me-amd on Sc changes places with C2H5 on the Zn of Zn(C2H5)2.", "abbreviations": {"Me-amd": "N,N'-dimethylacetamidinate, C4H9N2", "Cp": "cyclopentadienyl, C5H5"}, "about": "One reaction of two uncharged molecules in the gas. The first is a precursor for atomic layer or chemical vapour deposition, a fragment of one or the product of its earlier exchanges, and the other a co-reactant, etchant, by-product or radical that it may meet. Such reactions run where doses overlap, and are only analogues of those on a surface. The reaction was listed by rule, so the same pair may react faster in another way, and its molecules may never have been made. Each is taken as a monomer, though some, such as BH3 and many of Al's, dimerise. Formulas show which atoms are joined, and no multiple bonds.", "method": {"program": "PySCF 2.15.1, in Gaussian basis sets with density fitting. Elements beyond Kr have scalar-relativistic core potentials, and lighter ones no relativity.", "search": "The learned potential OrbMol-v2 searched each molecule's shapes, conformers and spins. It sought the path from random guesses with the bonds half made, and by drawing the free molecules together, and followed each saddle down on both sides. Isomers of one complex are taken to interconvert freely.", "structures": "The lowest few forms of each molecule and the lowest path's saddles were relaxed in ωB97X-D3(BJ), in def2-TZVP with def2-SVP on C and H. So were that path's intermediates, and the reactants' complex and the deepest one where the potential binds them by over 34 kJ/mol, in one whole spin. That functional also gave the harmonic vibrations (by finite differences), the dipoles, the Mayer bond orders and the Hirshfeld charges, whose free atoms are spherical, spin-restricted Hartree–Fock ones.", "energies": "Single points on those structures in def2-TZVPD, with no counterpoise correction. ωB97M-V is the main method, and each molecule has the spin that is lowest in it. Open shells are unrestricted, and so is a singlet saddle, pair's complex or molecule with a partly filled d shell, where ωB97X-D3(BJ) finds that lower. Those states were tested for stability only in that functional, from which the others start. The d⁰ molecules of Cr, Ru and Os were tested too, unless a doubt says otherwise, but are taken as open shells only where all four functionals prefer that by 8 kJ/mol or more, since exact exchange favours it. Other singlet molecules are restricted and untested. r²SCAN has no exact exchange, and usually puts barriers too low. Spin–orbit coupling is left out, but for the levels of free O, OH and halogen atoms, which are from separate first-order PBE0 runs in our DFT code.", "thermal_terms": "Ideal gases at 1 bar, of rigid rotors with unscaled harmonic vibrations, each in one conformer. The entropy of modes under about 100 cm⁻¹ is damped by Grimme's formula. All the methods share these terms."}, "known_errors": ["Against measurements on small molecules, ωB97M-V missed three of our five marks. Its reaction enthalpies are off by 7 kJ/mol on average (8%) in 27 cases with no transition metal, which passed, and by 20 (24%) in 14 with one, which missed. Its 16 rates of abstraction are off threefold on average, which passed. Its 12 other rates are off twentyfold, and their changes between like cases by 106%, which missed. The worst are its only two of transition metals: Ti(NMe2)4 with NH3 is ten million times too slow, for no known reason, and Fe(CO)4 with H2, which changes spin, 20,000 times too fast. Its 20 activation energies are off by 7 kJ/mol (42%), which missed. In that order CCSD(T), which lacks that Ti case, is off by 6%, 16%, elevenfold, eightfold and 21%. Four more cases have no calculated rate. Nearly all the rates are of silanes and germanes, and none is of Mo, W, Ru, Rh or Ir, nor of an exchange between centres, a silylation, an addition to an oxo or a transfer of O.", "In 47 random cases with a rate, most of them small, a separate search from other random starts gave one over ten times higher in 1 (2%), by 300,000 times, and over ten times lower in 2.", "DFT refines only the potential's lowest saddle for a stage, unless that fails. "], "molecules": {"Sc(Me-amd)Cp2": {"spin": "singlet", "reacting_bonds": ["Sc–N 2.18 Å, order 0.58; summed over that group's 2 donor atoms, 1.16"], "charges_e": ["Sc +0.42"], "dipole_D": 2.59, "symmetry_number": 1}, "Zn(C2H5)2": {"spin": "singlet", "reacting_bonds": ["Zn–C 1.96 Å, order 0.97"], "charges_e": ["Zn +0.48"], "dipole_D": 0.13, "symmetry_number": 2}, "Sc(C2H5)Cp2": {"spin": "singlet", "reacting_bonds": ["Sc–C 2.19 Å, order 0.94"], "charges_e": ["Sc +0.39"], "dipole_D": 0.84, "symmetry_number": 1}, "Zn(Me-amd)(C2H5)": {"spin": "singlet", "reacting_bonds": ["Zn–N 2.03 Å, order 0.52; summed over that group's 2 donor atoms, 1.00"], "charges_e": ["Zn +0.49"], "dipole_D": 2.9, "symmetry_number": 1}}, "reaction_enthalpy_at_298_K_kJ_mol": {"ωB97M-V": 104.9, "PW6B95-D3(BJ)": 100.5, "PBE0-D3(BJ)": 103.4, "r²SCAN-D4": 100.1, "range": "4.8 kJ/mol, 5% of their mean size", "signs": "agree"}, "of_which_zero_point_kJ_mol": -1.0, "reaction_entropy_at_298_K_J_mol_K": -8.6, "ωB97M-V_reaction_free_energy_at_1_bar_kJ_mol": {"100 °C": 107.6, "200 °C": 107.6, "300 °C": 107.6, "400 °C": 107.3}, "paths": [{"whole_spin": "singlet", "tries": 112, "path": "The lowest found, which DFT didn't confirm whole, so it has no rate. A lower one may exist.", "stages": [{"saddle_between": "the reactants' complex and an intermediate with both the old and the new bonds, by descents on the potential, whose saddle is like this one", "imaginary_mode_cm-1": "70i", "enthalpy_over_the_free_reactants_at_298_K_kJ_mol": {"ωB97M-V": -13.4, "PW6B95-D3(BJ)": -20.7, "PBE0-D3(BJ)": -9.2, "r²SCAN-D4": -15.4, "range": "11.5 kJ/mol, 78% of their mean size", "signs": "agree"}, "of_which_zero_point_kJ_mol": 9.1, "entropy_at_298_K_J_mol_K": -243.8, "parting": ["Sc–N 2.23 Å, order 0.56; summed over that group's 2 donor atoms, 0.69", "Zn–C 2.05 Å, order 0.73"], "forming": ["Sc–C 2.68 Å, order 0.35", "Zn–N 2.07 Å, order 0.37"], "other_bonds_between_the_two": ["Sc–Zn 2.85 Å, order 0.12"], "charge_on_the_first_reactants_atoms_e": 0.04, "structure_Å": "Sc 0.00 0.00 0.00; C -0.77 0.77 -4.02; H -1.52 1.36 -4.58; H -0.69 -0.22 -4.50; H 0.20 1.27 -4.15; N -1.07 0.69 -2.61; C -2.05 -0.05 -2.13; C -3.07 -0.73 -3.02; H -2.97 -0.43 -4.07; H -4.08 -0.47 -2.68; H -2.96 -1.82 -2.95; N -2.07 -0.20 -0.81; C -3.19 -0.90 -0.21; H -3.04 -0.96 0.87; H -4.15 -0.38 -0.38; H -3.30 -1.93 -0.59; C 1.90 -1.19 -1.16; H 2.67 -0.61 -1.67; C 0.71 -1.68 -1.75; H 0.41 -1.55 -2.78; C -0.01 -2.38 -0.75; H -0.97 -2.88 -0.88; C 0.72 -2.31 0.46; H 0.43 -2.75 1.41; C 1.90 -1.56 0.20; H 2.69 -1.33 0.93; C 0.79 1.30 1.98; H 1.79 1.72 1.98; C 0.43 0.02 2.45; H 1.11 -0.72 2.87; C -0.97 -0.15 2.27; H -1.54 -1.03 2.53; C -1.48 1.06 1.73; H -2.51 1.27 1.47; C -0.40 1.95 1.54; H -0.47 2.96 1.15; Zn -0.56 2.37 -1.49; C 1.41 2.03 -1.05; H 1.83 1.82 -2.06; H 1.87 1.23 -0.44; C 1.97 3.36 -0.53; H 1.70 4.20 -1.19; H 1.58 3.61 0.47; H 3.07 3.36 -0.45; C -1.97 3.76 -1.51; H -1.75 4.50 -2.29; H -1.96 4.32 -0.56; C -3.36 3.15 -1.74; H -3.41 2.60 -2.70; H -4.16 3.91 -1.77; H -3.63 2.43 -0.95"}, {"unchecked": "On the potential the free products can fall together into an intermediate with both the old and the new bonds with no barrier. DFT's check of that failed."}], "lowest_complexes_found": [{"what": "an intermediate with both the old and the new bonds", "enthalpy_over_the_free_reactants_at_298_K_kJ_mol": {"ωB97M-V": -29.3, "PW6B95-D3(BJ)": -35.4, "PBE0-D3(BJ)": -20.4, "r²SCAN-D4": -25.8, "range": "15.0 kJ/mol, 54% of their mean size", "signs": "agree"}, "entropy_at_298_K_J_mol_K": -240.8, "parting": ["Sc–N 2.25 Å, order 0.41; summed over that group's 2 donor atoms, 0.43", "Zn–C 2.11 Å, order 0.58"], "forming": ["Sc–C 2.47 Å, order 0.49", "Zn–N 2.11 Å, order 0.35; summed over that group's 2 donor atoms, 0.51"], "other_bonds_between_the_two": ["Sc–Zn 2.82 Å, order 0.13"], "charge_on_the_first_reactants_atoms_e": 0.05}, {"what": "the reactants' complex", "enthalpy_over_the_free_reactants_at_298_K_kJ_mol": {"ωB97M-V": -41.0, "PW6B95-D3(BJ)": -36.4, "PBE0-D3(BJ)": -32.6, "r²SCAN-D4": -36.1, "range": "8.4 kJ/mol, 23% of their mean size", "signs": "agree"}, "entropy_at_298_K_J_mol_K": -222.4, "parting": ["Sc–N 2.19 Å, order 0.56; summed over that group's 2 donor atoms, 1.01", "Zn–C 1.99 Å, order 0.97"], "forming": ["Sc–C 4.32 Å, order 0.00", "Zn–N 2.28 Å, order 0.13"], "charge_on_the_first_reactants_atoms_e": 0.17}]}], "run_times": ["search over shapes, conformers and spins, with the learned potential OrbMol-v2, 2 runs (28 to 36 atoms): 262 to 373 s each on 16 vCPUs (AMD EPYC).", "ωB97X-D3(BJ) relaxations and vibrations, and single points in four functionals, in PySCF (36 atoms): 10,709 s on 16 vCPUs (AMD EPYC).", "search over shapes, conformers and spins, with the learned potential OrbMol-v2, 2 runs (15 to 23 atoms): 30 to 118 s each on 4 vCPUs (AMD EPYC).", "ωB97X-D3(BJ) relaxations and vibrations, and single points in four functionals, in PySCF, 3 runs (15 to 28 atoms): 303 to 4,079 s each on 8 vCPUs (AMD EPYC).", "search for a reaction's path, with the learned potential OrbMol-v2 (51 atoms): 6,210 s on 16 vCPUs (AMD EPYC).", "ωB97X-D3(BJ) saddle search and vibrations, and single points in four functionals, in PySCF (51 atoms): 18,873 s on 32 vCPUs (AMD EPYC).", "single points along a path in PySCF, with no result as it passed its time limit: 60,004 s on 32 vCPUs (Intel Xeon).", "single points along a path in PySCF, with no result as it passed its time limit: 60,004 s on 60 vCPUs (Intel Xeon).", "ωB97X-D3(BJ) relaxation of a complex, its vibrations, and single points in four functionals, in PySCF, 2 runs (51 atoms): 32,175 to 36,931 s each on 32 vCPUs (AMD EPYC)."]}